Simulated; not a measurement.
{"series": "added HX (4.5 per nm², or 8 for each (1×1) cell of the unreconstructed face), on hydroxylated bixbyite In₂O₃(111), with 3.4 bridging OH per nm²", "what_changes": "the halogen X", "about": "These values are gathered from the members' own records, and the series may have further members that aren't given here. A pair of members is compared in the methods that have both. The methods disagree on it if two put it in opposite orders, each by more than any stated margin, and it's otherwise too close to tell if one is within that margin. Signs are counted likewise. A percentage is null where the mean size is within the margin. Agreement between methods doesn't show that they're right.", "quantities": [{"quantity": "the mean energy of HX(g) → HX(surface, split or whole), in eV", "methods_and_checks": ["r²SCAN+rVV10, on the lowest structures that a search on learned potentials and DFT's relaxations found. A mean or a change counts from the starting surface. RPBE, rev-vdW-DF2 and HSE06 are single points on the r²SCAN+rVV10 structures and lattice, and of those only rev-vdW-DF2 has dispersion. The cell keeps the untreated lattice, so a modified layer can be strained. Energies have no zero-point, thermal or spin–orbit terms, and none is a barrier. These values haven't been checked against measurements."], "members": [{"member": "F", "note": "Back bonds broken in the cell: 5 (3 of them to the starting surface's bridging OH, NHₓ or F). Added atoms that lie beneath a neighbour, other than H on N, O or a halogen: 0. Still whole: 0 of the 8 HF. Formed, and still on the surface: 3 H₂O (3 bonded to an atom of the surface).", "r²SCAN+rVV10": -1.48, "RPBE": -0.77, "rev-vdW-DF2": -1.2, "HSE06": -1.2}, {"member": "Cl", "note": "Back bonds broken in the cell: 3 (3 of them to the starting surface's bridging OH, NHₓ or F). Added atoms that lie beneath a neighbour, other than H on N, O or a halogen: 0. Still whole: 0 of the 8 HCl. Formed, and still on the surface: 3 H₂O (3 bonded to an atom of the surface).", "r²SCAN+rVV10": -1.65, "RPBE": -0.83, "rev-vdW-DF2": -1.38, "HSE06": -1.35}], "agreement": {"margin": 0.03, "all methods": {"on_each_member's_sign": {"agree": 2, "disagree": 0}, "on_each_pair's_order": {"agree": 1, "disagree": 0}}, "RPBE against r²SCAN+rVV10": {"on_each_member's_sign": {"agree": 2, "disagree": 0}, "on_each_pair's_order": {"agree": 1, "disagree": 0}, "mean_difference": 0.765, "mean_absolute_difference_as_percent_of_the_mean_size": 48.9, "mean_absolute_difference_in_changes_between_members_as_percent_of_their_mean_size": 64.7}, "rev-vdW-DF2 against r²SCAN+rVV10": {"on_each_member's_sign": {"agree": 2, "disagree": 0}, "on_each_pair's_order": {"agree": 1, "disagree": 0}, "mean_difference": 0.275, "mean_absolute_difference_as_percent_of_the_mean_size": 17.6, "mean_absolute_difference_in_changes_between_members_as_percent_of_their_mean_size": 5.9}, "HSE06 against r²SCAN+rVV10": {"on_each_member's_sign": {"agree": 2, "disagree": 0}, "on_each_pair's_order": {"agree": 1, "disagree": 0}, "mean_difference": 0.29, "mean_absolute_difference_as_percent_of_the_mean_size": 18.5, "mean_absolute_difference_in_changes_between_members_as_percent_of_their_mean_size": 11.8}}}, {"quantity": "the rise of the vacuum level over the slab's inside, in eV", "methods_and_checks": ["r²SCAN+rVV10, on the lowest structures that a search on learned potentials and DFT's relaxations found. A mean or a change counts from the starting surface. RPBE, rev-vdW-DF2 and HSE06 are single points on the r²SCAN+rVV10 structures and lattice, and of those only rev-vdW-DF2 has dispersion. The cell keeps the untreated lattice, so a modified layer can be strained. Energies have no zero-point, thermal or spin–orbit terms, and none is a barrier. These values haven't been checked against measurements. A rebuilt layer's shift of levels depends on the structure that its search ended in, which all the methods share. In 76 such layers a second search moved it by a mean 22% (0.24 eV) in r²SCAN+rVV10, and by up to 2 eV, with a change of sign. It moved 78 plain overlayers' shifts by a mean 4%, and seven of those by 0.05 to 0.5 eV."], "members": [{"member": "F", "r²SCAN+rVV10": 1.23, "RPBE": 1.2, "rev-vdW-DF2": 1.17, "HSE06": 1.3}, {"member": "Cl", "r²SCAN+rVV10": 2.13, "RPBE": 2.09, "rev-vdW-DF2": 1.99, "HSE06": 2.22}], "agreement": {"margin": 0.03, "all methods": {"on_each_member's_sign": {"agree": 2, "disagree": 0}, "on_each_pair's_order": {"agree": 1, "disagree": 0}}, "RPBE against r²SCAN+rVV10": {"on_each_member's_sign": {"agree": 2, "disagree": 0}, "on_each_pair's_order": {"agree": 1, "disagree": 0}, "mean_difference": -0.035, "mean_absolute_difference_as_percent_of_the_mean_size": 2.1, "mean_absolute_difference_in_changes_between_members_as_percent_of_their_mean_size": 1.1}, "rev-vdW-DF2 against r²SCAN+rVV10": {"on_each_member's_sign": {"agree": 2, "disagree": 0}, "on_each_pair's_order": {"agree": 1, "disagree": 0}, "mean_difference": -0.1, "mean_absolute_difference_as_percent_of_the_mean_size": 6.0, "mean_absolute_difference_in_changes_between_members_as_percent_of_their_mean_size": 8.9}, "HSE06 against r²SCAN+rVV10": {"on_each_member's_sign": {"agree": 2, "disagree": 0}, "on_each_pair's_order": {"agree": 1, "disagree": 0}, "mean_difference": 0.08, "mean_absolute_difference_as_percent_of_the_mean_size": 4.8, "mean_absolute_difference_in_changes_between_members_as_percent_of_their_mean_size": 2.2}}}, {"quantity": "the energy to take off InX₃(g), in eV", "methods_and_checks": ["r²SCAN+rVV10. Each value is one local removal from the lowest structure that a search found, with ligands from within 5 Å. What stays behind was only relaxed, so a value is an upper bound, and can jump by several eV between members with the atom that was within reach and how well its hole heals. All the methods share those structures, so their agreement doesn't make such a jump a trend in etching. None has been checked against a measurement. RPBE, rev-vdW-DF2 and HSE06 are single points on the r²SCAN+rVV10 structures and lattice, and of those only rev-vdW-DF2 has dispersion. The cell keeps the untreated lattice, so a modified layer can be strained. Energies have no zero-point, thermal or spin–orbit terms, and none is a barrier."], "members": [{"member": "F", "note": "Bonds cut: 5 In–O and 3 In–F. It had 1 of its 3 ligands, and took 2 from other atoms.", "r²SCAN+rVV10": 6.03, "RPBE": 3.21, "rev-vdW-DF2": 5.0, "HSE06": 4.83}, {"member": "Cl", "note": "Bonds cut: 5 In–O and 2 In–Cl. It had 1 of its 3 ligands, and took 2 from other atoms.", "r²SCAN+rVV10": 3.91, "RPBE": 0.77, "rev-vdW-DF2": 3.08, "HSE06": 2.29}], "agreement": {"margin": 0.03, "all methods": {"on_each_member's_sign": {"agree": 2, "disagree": 0}, "on_each_pair's_order": {"agree": 1, "disagree": 0}}, "RPBE against r²SCAN+rVV10": {"on_each_member's_sign": {"agree": 2, "disagree": 0}, "on_each_pair's_order": {"agree": 1, "disagree": 0}, "mean_difference": -2.98, "mean_absolute_difference_as_percent_of_the_mean_size": 60.0, "mean_absolute_difference_in_changes_between_members_as_percent_of_their_mean_size": 15.1}, "rev-vdW-DF2 against r²SCAN+rVV10": {"on_each_member's_sign": {"agree": 2, "disagree": 0}, "on_each_pair's_order": {"agree": 1, "disagree": 0}, "mean_difference": -0.93, "mean_absolute_difference_as_percent_of_the_mean_size": 18.7, "mean_absolute_difference_in_changes_between_members_as_percent_of_their_mean_size": 9.4}, "HSE06 against r²SCAN+rVV10": {"on_each_member's_sign": {"agree": 2, "disagree": 0}, "on_each_pair's_order": {"agree": 1, "disagree": 0}, "mean_difference": -1.41, "mean_absolute_difference_as_percent_of_the_mean_size": 28.4, "mean_absolute_difference_in_changes_between_members_as_percent_of_their_mean_size": 19.8}}}, {"quantity": "the energy to take off H₂O(g), in eV", "methods_and_checks": ["r²SCAN+rVV10. Each value is one local removal from the lowest structure that a search found, with ligands from within 5 Å. What stays behind was only relaxed, so a value is an upper bound, and can jump by several eV between members with the atom that was within reach and how well its hole heals. All the methods share those structures, so their agreement doesn't make such a jump a trend in etching. None has been checked against a measurement. RPBE, rev-vdW-DF2 and HSE06 are single points on the r²SCAN+rVV10 structures and lattice, and of those only rev-vdW-DF2 has dispersion. The cell keeps the untreated lattice, so a modified layer can be strained. Energies have no zero-point, thermal or spin–orbit terms, and none is a barrier."], "members": [{"member": "F", "note": "Bonds cut: 1 In–O. It had 2 of its 2 ligands already.", "r²SCAN+rVV10": 1.26, "RPBE": 0.58, "rev-vdW-DF2": 1.08, "HSE06": 0.95}, {"member": "Cl", "note": "Bonds cut: 1 In–O. It had 2 of its 2 ligands already.", "r²SCAN+rVV10": 0.86, "RPBE": 0.2, "rev-vdW-DF2": 0.67, "HSE06": 0.56}], "agreement": {"margin": 0.03, "all methods": {"on_each_member's_sign": {"agree": 2, "disagree": 0}, "on_each_pair's_order": {"agree": 1, "disagree": 0}}, "RPBE against r²SCAN+rVV10": {"on_each_member's_sign": {"agree": 2, "disagree": 0}, "on_each_pair's_order": {"agree": 1, "disagree": 0}, "mean_difference": -0.67, "mean_absolute_difference_as_percent_of_the_mean_size": 63.2, "mean_absolute_difference_in_changes_between_members_as_percent_of_their_mean_size": 5.0}, "rev-vdW-DF2 against r²SCAN+rVV10": {"on_each_member's_sign": {"agree": 2, "disagree": 0}, "on_each_pair's_order": {"agree": 1, "disagree": 0}, "mean_difference": -0.185, "mean_absolute_difference_as_percent_of_the_mean_size": 17.5, "mean_absolute_difference_in_changes_between_members_as_percent_of_their_mean_size": 2.5}, "HSE06 against r²SCAN+rVV10": {"on_each_member's_sign": {"agree": 2, "disagree": 0}, "on_each_pair's_order": {"agree": 1, "disagree": 0}, "mean_difference": -0.305, "mean_absolute_difference_as_percent_of_the_mean_size": 28.8, "mean_absolute_difference_in_changes_between_members_as_percent_of_their_mean_size": 2.5}}}]}